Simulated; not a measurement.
{"series": "Paramagnetic pairs with Y on a site of Hf in hafnon, HfSiO₄, at the charge +1", "what_changes": "its partner (a small v is a vacancy)", "about": "These values are gathered from the members' own records, and the series may have further members that aren't given here. A pair of members is compared in the methods that have both. The methods disagree on it if two put it in opposite orders, each by more than any stated margin, and it's otherwise too close to tell if one is within that margin. Signs are counted likewise. A percentage is null where the mean size is within the margin. Agreement between methods doesn't show that they're right.", "quantities": [{"quantity": "the principal hyperfine coupling of ¹⁷⁷Hf, for the shell and along the axis where it's largest in HSE06, in MHz", "methods_and_checks": ["These are calculated by DFT in VASP, in HSE06, a dielectric-dependent PBE0, r²SCAN and PBEsol, all at HSE06's static structure, with no spin–orbit coupling. Even in the hybrids, a small isotropic part can be off by tens of per cent or more for that reason, as each record's tests on radicals show. Each cell has one k-point. For the same spin density a coupling goes as 1/S. Against measured couplings, HSE06's median error in size was 7% for nuclei other than transition-metal guests' own, which passed our check, and 39% for those, which missed it: d³ and d⁵ ions were too small, and the d⁷ and d⁸ ions of Co, Ni and Cu too large."], "members": [{"member": "F_O, S = 1/2", "HSE06": -11.2, "DD-PBE0": -11.4, "r²SCAN": -8.69, "PBEsol": -6.47}, {"member": "H_i, S = 1/2", "HSE06": -18.7, "DD-PBE0": -19.1, "r²SCAN": -14.6, "PBEsol": -10.1}, {"member": "La_Hf, S = 3/2", "HSE06": -6.53, "DD-PBE0": -6.72, "r²SCAN": -5.46, "PBEsol": -4.15}, {"member": "P_Si, S = 1/2", "HSE06": -12.1, "DD-PBE0": -12.4, "r²SCAN": -9.19, "PBEsol": -6.74}, {"member": "Ti_Hf, S = 1", "HSE06": -8.7, "DD-PBE0": -8.91, "r²SCAN": -8.18, "PBEsol": -6.61}], "agreement": {"margin": 1.0, "all methods": {"on_each_member's_sign": {"agree": 5, "disagree": 0}, "on_each_pair's_order": {"agree": 7, "disagree": 0, "too_close_to_tell": 3}}, "DD-PBE0 against HSE06": {"on_each_member's_sign": {"agree": 5, "disagree": 0}, "on_each_pair's_order": {"agree": 9, "disagree": 0, "too_close_to_tell": 1}, "mean_difference": -0.26, "mean_absolute_difference_as_percent_of_the_mean_size": 2.3, "mean_absolute_difference_in_changes_between_members_as_percent_of_their_mean_size": 1.9}, "r²SCAN against HSE06": {"on_each_member's_sign": {"agree": 5, "disagree": 0}, "on_each_pair's_order": {"agree": 8, "disagree": 0, "too_close_to_tell": 2}, "mean_difference": 2.22, "mean_absolute_difference_as_percent_of_the_mean_size": 19.4, "mean_absolute_difference_in_changes_between_members_as_percent_of_their_mean_size": 32.4}, "PBEsol against HSE06": {"on_each_member's_sign": {"agree": 5, "disagree": 0}, "on_each_pair's_order": {"agree": 7, "disagree": 0, "too_close_to_tell": 3}, "mean_difference": 4.63, "mean_absolute_difference_as_percent_of_the_mean_size": 40.5, "mean_absolute_difference_in_changes_between_members_as_percent_of_their_mean_size": 57.7}}}, {"quantity": "the principal hyperfine coupling of ¹⁷O, for the shell and along the axis where it's largest in HSE06, in MHz", "methods_and_checks": ["These are calculated by DFT in VASP, in HSE06, a dielectric-dependent PBE0, r²SCAN and PBEsol, all at HSE06's static structure, with no spin–orbit coupling. Even in the hybrids, a small isotropic part can be off by tens of per cent or more for that reason, as each record's tests on radicals show. Each cell has one k-point. For the same spin density a coupling goes as 1/S. Against measured couplings, HSE06's median error in size was 7% for nuclei other than transition-metal guests' own, which passed our check, and 39% for those, which missed it: d³ and d⁵ ions were too small, and the d⁷ and d⁸ ions of Co, Ni and Cu too large."], "members": [{"member": "F_O, S = 1/2", "HSE06": -262.0, "DD-PBE0": -275.0, "r²SCAN": -187.0, "PBEsol": -110.0}, {"member": "H_i, S = 1/2", "HSE06": -240.0, "DD-PBE0": -247.0, "r²SCAN": -208.0, "PBEsol": -126.0}, {"member": "La_Hf, S = 3/2", "HSE06": -81.5, "DD-PBE0": -83.2, "r²SCAN": -81.9, "PBEsol": -56.4}, {"member": "P_Si, S = 1/2", "HSE06": -263.0, "DD-PBE0": -275.0, "r²SCAN": -185.0, "PBEsol": -108.0}, {"member": "Ti_Hf, S = 1", "HSE06": -128.0, "DD-PBE0": -129.0, "r²SCAN": -132.0, "PBEsol": -94.4}], "agreement": {"margin": 1.0, "all methods": {"on_each_member's_sign": {"agree": 5, "disagree": 0}, "on_each_pair's_order": {"agree": 7, "disagree": 2, "too_close_to_tell": 1}}, "DD-PBE0 against HSE06": {"on_each_member's_sign": {"agree": 5, "disagree": 0}, "on_each_pair's_order": {"agree": 9, "disagree": 0, "too_close_to_tell": 1}, "mean_difference": -6.94, "mean_absolute_difference_as_percent_of_the_mean_size": 3.6, "mean_absolute_difference_in_changes_between_members_as_percent_of_their_mean_size": 6.9}, "r²SCAN against HSE06": {"on_each_member's_sign": {"agree": 5, "disagree": 0}, "on_each_pair's_order": {"agree": 7, "disagree": 2, "too_close_to_tell": 1}, "mean_difference": 36.1, "mean_absolute_difference_as_percent_of_the_mean_size": 19.4, "mean_absolute_difference_in_changes_between_members_as_percent_of_their_mean_size": 48.2}, "PBEsol against HSE06": {"on_each_member's_sign": {"agree": 5, "disagree": 0}, "on_each_pair's_order": {"agree": 7, "disagree": 2, "too_close_to_tell": 1}, "mean_difference": 95.9, "mean_absolute_difference_as_percent_of_the_mean_size": 49.2, "mean_absolute_difference_in_changes_between_members_as_percent_of_their_mean_size": 76.1}}}, {"quantity": "the principal hyperfine coupling of ²⁹Si, for the shell and along the axis where it's largest in HSE06, in MHz", "methods_and_checks": ["These are calculated by DFT in VASP, in HSE06, a dielectric-dependent PBE0, r²SCAN and PBEsol, all at HSE06's static structure, with no spin–orbit coupling. Even in the hybrids, a small isotropic part can be off by tens of per cent or more for that reason, as each record's tests on radicals show. Each cell has one k-point. For the same spin density a coupling goes as 1/S. Against measured couplings, HSE06's median error in size was 7% for nuclei other than transition-metal guests' own, which passed our check, and 39% for those, which missed it: d³ and d⁵ ions were too small, and the d⁷ and d⁸ ions of Co, Ni and Cu too large."], "members": [{"member": "F_O, S = 1/2", "HSE06": 29.8, "DD-PBE0": 30.5, "r²SCAN": 23.6, "PBEsol": 16.5}, {"member": "H_i, S = 1/2", "HSE06": 23.1, "DD-PBE0": 23.5, "r²SCAN": 20.9, "PBEsol": 14.8}, {"member": "La_Hf, S = 3/2", "HSE06": 9.06, "DD-PBE0": 9.21, "r²SCAN": 8.68, "PBEsol": 6.85}, {"member": "P_Si, S = 1/2", "HSE06": 29.6, "DD-PBE0": 30.1, "r²SCAN": 23.2, "PBEsol": 16.3}, {"member": "Ti_Hf, S = 1", "HSE06": 18.7, "DD-PBE0": 18.8, "r²SCAN": 19.3, "PBEsol": 15.4}], "agreement": {"margin": 1.0, "all methods": {"on_each_member's_sign": {"agree": 5, "disagree": 0}, "on_each_pair's_order": {"agree": 7, "disagree": 0, "too_close_to_tell": 3}}, "DD-PBE0 against HSE06": {"on_each_member's_sign": {"agree": 5, "disagree": 0}, "on_each_pair's_order": {"agree": 9, "disagree": 0, "too_close_to_tell": 1}, "mean_difference": 0.37, "mean_absolute_difference_as_percent_of_the_mean_size": 1.7, "mean_absolute_difference_in_changes_between_members_as_percent_of_their_mean_size": 3.0}, "r²SCAN against HSE06": {"on_each_member's_sign": {"agree": 5, "disagree": 0}, "on_each_pair's_order": {"agree": 9, "disagree": 0, "too_close_to_tell": 1}, "mean_difference": -2.92, "mean_absolute_difference_as_percent_of_the_mean_size": 14.3, "mean_absolute_difference_in_changes_between_members_as_percent_of_their_mean_size": 37.8}, "PBEsol against HSE06": {"on_each_member's_sign": {"agree": 5, "disagree": 0}, "on_each_pair's_order": {"agree": 7, "disagree": 0, "too_close_to_tell": 3}, "mean_difference": -8.08, "mean_absolute_difference_as_percent_of_the_mean_size": 36.6, "mean_absolute_difference_in_changes_between_members_as_percent_of_their_mean_size": 61.4}}}]}